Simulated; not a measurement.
{"property": "segregation of a dopant, solute or vacancy to a planar fault", "host": "C", "host_structure": "diamond-cubic", "fault": "coherent twin boundary on (1 1 1)", "guest": "Sb on a site of C, neutral, with its carrier, as in a heavily doped crystal", "series": ["Guests on sites of C at the coherent twin boundary on (1 1 1) in diamond-cubic C"], "definition": "A segregation energy is that of the cell with the guest at a site, less that with it at the reference, 9.0 Å from the fault's middle. A negative one means that the fault binds the guest. The record is for this charge alone, which needn't be the stable one. The dopant's carrier stays in the cell, at 4.1×10²⁰ per cm³, so a shallow one stands for a heavily doped crystal, and not for a lone neutral dopant.", "method": "r²SCAN, with plane waves and PAW, in a fixed periodic cell of 432 sites, in which the faults lie 19 Å apart and the guest 8.7 Å from its images. The learned potential PET-MAD, which knows no charge, relaxed 24 starts, with the guest or its neighbours pushed off each site. r²SCAN relaxed every atom, from each ideal site, shaken and without symmetry. The plane waves faded out smoothly about a cutoff of 390 eV, with Gaussian smearing of 0.05 eV, and energies are taken to zero width. It was relaxed on 4×4×1 k-points, and its energy is on 8×8×1. The DFT code's search for lower electronic states ran on each final structure, and included magnetic ones. HSE06 and PBEsol repeated the main sites as single points on r²SCAN's structures, at 390 and 390 eV. The structures were scaled by 0.998 for PBEsol, which brings the pure host to that functional's own volume. HSE06 took the coarser mesh, and its energies add r²SCAN's change from that to the finer one. There is no spin–orbit coupling, and no vibration or temperature. Neighbours are listed out to 1.88 Å, or to 1.22 times the nearest one's distance if that is more.", "known_errors": "No segregation energy has been checked against a measurement. Wider or longer cells moved ten guests' energies by 0.003 eV (3%) on average, and at most by 0.019. A search with about three times the starts, and harder shakes, changed one of 32 cases drawn at random by over 0.01 eV: an interstitial H, by 0.08. None of those guests had a lone pair.", "segregation_energy_on_the_site_nearest_the_fault's_middle_eV": {"r2SCAN": -0.291, "HSE06": -0.283, "PBEsol": -0.287}, "agreement": "The methods agree on the sign. They span 0.008, or 3% of their mean size.", "sites": [{"height_ang": -0.78, "segregation_energy_eV": {"r2SCAN": -0.291, "HSE06": -0.283, "PBEsol": -0.287}, "r2SCAN": {"without_the_guest": {"stacking": "hexagonal", "neighbours_ang": "3 C at 1.543, 1 C at 1.565", "bader_charge_e": -0.01}, "neighbours_ang": "4 C at 1.879", "move_off_the_site_ang": 0.02, "bader_charge_e": 2.02, "segregation_on_the_coarser_mesh_eV": -0.286}}, {"height_ang": -1.3, "segregation_energy_eV": {"r2SCAN": -0.194, "HSE06": -0.181, "PBEsol": -0.186}, "r2SCAN": {"without_the_guest": {"stacking": "cubic", "neighbours_ang": "4 C at 1.542", "bader_charge_e": 0.01}, "neighbours_ang": "4 C at 1.885", "move_off_the_site_ang": 0.01, "bader_charge_e": 2.04, "segregation_on_the_coarser_mesh_eV": -0.205}}, {"height_ang": -2.84, "segregation_energy_eV": {"r2SCAN": 0.165}, "r2SCAN": {"without_the_guest": {"stacking": "cubic", "neighbours_ang": "4 C at 1.541", "bader_charge_e": 0.0}, "neighbours_ang": "4 C at 1.873", "move_off_the_site_ang": 0.01, "bader_charge_e": 2.04, "segregation_on_the_coarser_mesh_eV": 0.167}}, {"height_ang": -3.35, "segregation_energy_eV": {"r2SCAN": 0.077}, "r2SCAN": {"without_the_guest": {"stacking": "cubic", "neighbours_ang": "4 C at 1.542", "bader_charge_e": 0.0}, "neighbours_ang": "4 C at 1.875", "move_off_the_site_ang": 0.01, "bader_charge_e": 2.04, "segregation_on_the_coarser_mesh_eV": 0.076}}, {"height_ang": -7.46, "segregation_energy_eV": {"r2SCAN": 0.005}, "r2SCAN": {"without_the_guest": {"stacking": "cubic", "neighbours_ang": "4 C at 1.541", "bader_charge_e": 0.0}, "neighbours_ang": "4 C at 1.874", "move_off_the_site_ang": 0.01, "bader_charge_e": 2.04, "segregation_on_the_coarser_mesh_eV": 0.005}}, {"height_ang": -9.01, "role": "the reference", "stands_at_eV": 0.0, "r2SCAN": {"without_the_guest": {"stacking": "cubic", "neighbours_ang": "4 C at 1.541", "bader_charge_e": 0.0}, "neighbours_ang": "4 C at 1.875", "move_off_the_site_ang": 0.01, "bader_charge_e": 2.04}}], "relaxation_volume_at_the_reference_from_the_cell's_pressure_r2SCAN_ang3": 18.1, "clean_fault_r2SCAN": {"energy_mJ_per_m2": 122, "expansion_along_the_normal_ang": 0.028, "volume_for_each_site_ang3": 5.65}, "perfect_crystal_r2SCAN": {"space_group": "Fd-3m (227)", "unstrained_cell_to_which_the_indices_refer": {"a_ang": 3.56, "b_ang": 3.56, "c_ang": 3.56, "alpha": 90.0, "beta": 90.0, "gamma": 90.0}, "bulk_modulus_at_fixed_shape_and_sites_GPa": 452, "unstrained_gap_eV": 4.36}, "structures_r2SCAN": {"about": "The atoms are those nearest the guest, in Å from it, with z along the fault's normal.", "cell_ang": [[7.551, -4.36, 0.0], [0.0, 8.72, 0.0], [0.0, 0.0, 37.051]], "at_a_height_of_-0.78_ang": ["Sb 0.000 0.000 0.000", "C -1.524 0.880 -0.656", "C 0.000 -1.759 -0.656", "C 1.524 0.880 -0.656", "C 0.000 0.000 1.882", "C 1.321 2.237 -0.038", "C 2.598 0.025 -0.038", "C -1.277 -2.262 -0.038", "C 1.277 -2.262 -0.038", "C -2.598 0.025 -0.038", "C -1.321 2.238 -0.038", "C -1.289 0.744 2.158", "C 0.000 -1.488 2.158", "C 1.289 0.744 2.158", "C -1.315 0.760 -2.153", "C 0.000 -1.519 -2.153", "C 1.315 0.759 -2.153"], "at_the_reference": ["Sb 0.000 0.000 0.000", "C 1.523 0.880 -0.647", "C 0.000 -1.759 -0.647", "C -1.523 0.880 -0.647", "C 0.000 0.000 1.877", "C 1.317 2.239 -0.029", "C 2.597 0.021 -0.029", "C -1.280 -2.260 -0.029", "C 1.280 -2.260 -0.029", "C -2.597 0.021 -0.029", "C -1.317 2.239 -0.029", "C -1.286 -0.743 2.146", "C 1.286 -0.743 2.146", "C 0.000 1.485 2.146", "C 1.316 0.760 -2.143", "C 0.000 -1.520 -2.143", "C -1.317 0.760 -2.143"]}, "notes_on_the_results": {"doubts": ["In HSE06 the DFT code warned of excitonic_instability. That is a numerical caution on a cell with little or no gap, and not a finding."]}, "run_times": ["r²SCAN relaxation of the perfect crystal, in the DFT code (2 atoms): 6 s on 8 vCPUs (AMD EPYC).", "r²SCAN relaxation of a fault, with single points of it and of the perfect crystal, in the DFT code (36 atoms): 49 s on 16 vCPUs (AMD EPYC).", "a search of a guest's sites and forms on the learned potential PET-MAD (432 atoms): 702 s on 32 vCPUs (AMD EPYC).", "r²SCAN runs of the wide cell without a guest, in the DFT code, 2 runs (432 atoms): 105 to 683 s each on 16 vCPUs (AMD EPYC 9755, Intel Xeon).", "r²SCAN relaxation and single point of a guest at one site, in the DFT code, in which at least one calculation stopped for want of memory, 2 runs (432 atoms): 3,123 to 3,233 s each on 16 vCPUs (Intel Xeon).", "r²SCAN relaxation and single point of a guest at one site, in the DFT code, 4 runs (432 atoms): 1,096 to 1,304 s each on 16 vCPUs (AMD EPYC, Intel Xeon).", "HSE06 single points on r²SCAN's structures, in the DFT code (432 atoms): 4,817 s on 60 vCPUs (AMD EPYC).", "PBEsol search for the perfect crystal's volume, in the DFT code (2 atoms): 3 s on 8 vCPUs (AMD EPYC).", "PBEsol single points on r²SCAN's structures, in the DFT code, in which at least one calculation stopped for want of memory, 3 runs (432 atoms): 1,152 to 2,429 s each on 16 vCPUs (AMD EPYC, Intel Xeon)."]}